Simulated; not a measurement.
{"formula": "CaTa2F11", "space_group": "Ibam", "property": "plasma frequency and Fermi velocity", "method": {"name": "r²SCAN", "program": "The DFT code and BoltzTraP2 26.3.1", "known_error": "In our tests on 28 metals, its plasma frequencies missed the measured ones by 13% in the median and were mostly too high, most of all in the magnets Fe and FeSn, at 1.7 and 2.6 times the measured."}, "notes": ["BoltzTraP2 interpolated the bands from 4993 irreducible k-points. The sums over the Fermi surface are at 300 K, without spin–orbit coupling. The plasma frequency is Drude's, unscreened. All electrons are taken to have one mean free path λ, which isn't calculated. Correlations that make electrons heavier are left out.", "These are the figures of the magnetic order that is given, and can change much with that order.", "The remaining notes are on the crystal's structure and ground state.", "Without a U, r²SCAN can turn an insulating oxide or halide with moments into a metal.", "r²SCAN can give a metal moments that are too large, or that the real one lacks, and can choose the wrong order."], "caution": "Some of these results are doubtful; see the notes after them.", "structure": {"cell": {"a": 7.634, "b": 9.83, "c": 10.589}, "sites": [["Ca", "4a", 0, 0, 0.25], ["Ta", "8j", 0.135, 0.3192, 0], ["F", "4d", 0.5, 0, 0], ["F", "8j", 0.133, 0.7166, 0], ["F", "16k", 0.098, 0.1866, 0.1338], ["F", "16k", 0.2403, 0.0753, 0.3731]], "relaxed_in": "r²SCAN", "starting_structure": "a guess, made by putting other elements into a known structure and scaling its cell"}, "values": {"plasma_frequency_eV": 0.4, "rms_fermi_velocity_1e5_m_per_s": 1.43, "resistivity_times_mean_free_path_1e-16_ohm_m2": 445, "lowest_plasma_frequency_eV": 0.07, "highest_plasma_frequency_eV": 0.6, "resistivity_times_mean_free_path_along_best_axis_1e-16_ohm_m2": 212, "resistivity_times_mean_free_path_along_worst_axis_1e-16_ohm_m2": null, "spin_polarisation_of_current_percent": 100}, "ground_state": {"method": "r²SCAN", "program": "dft", "energy_above_hull_meV_per_atom": 47, "magnetic_order": "ferromagnetic", "kind_of_order_is_decided_in_this_method": false}, "notes_on_the_results": {"notes": ["The plasma frequency is 0.60 eV along b, 0.36 along a and 0.07 along c, with a root mean square of 0.40.", "The resistivity times λ is 212 × 10⁻¹⁶ Ω m² along b, 518 along a and 10000 along c, with a harmonic mean of 445. A product of over 999 isn't given as a value, since it is only rough, and the k-mesh's noise can make it far too low.", "The mean plasma frequency is 0.40 eV for the majority spin and 0.00 eV for the minority spin, which add in squares. In these sums the two spins have 0.04 and 0.00 states per eV and atom. With one relaxation time, the current's spin polarisation is 100%, in favour of the majority spin.", "A plasma frequency under 0.2 eV may be mostly the k-mesh's noise.", "In this method it has few carriers, whose number rests on a slight overlap of the bands, so these figures are only rough.", "The remaining notes are on the crystal's structure and ground state.", "The magnetic order is undecided, since the lowest states are too close to rank with confidence."]}, "run_times": {"this_property": ["r²SCAN single point with band energies, 13 runs (28 atoms, 256 k-points, spin-polarised): from 37 s (bands at 38 k-points) to 5.2 min (bands at 1,665 k-points) on 16 vCPUs (AMD EPYC), summing to 30 min.", "BoltzTraP2, band interpolation and Boltzmann transport, 5 runs (28 atoms, 6 bands): from 2 s (38 irreducible k-points) to 15 s (1,718 irreducible k-points) on 4 vCPUs (AMD EPYC), summing to 29 s.", "BoltzTraP2, band interpolation and Boltzmann transport (28 atoms, 6 bands, 4,993 irreducible k-points): 73 s on 32 vCPUs (AMD EPYC).", "Together these used 8.6 vCPU-hours."]}}